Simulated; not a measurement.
{"formula": "Fr5AgSb2", "space_group": "R-3m", "property": "band gap", "method": {"name": "HSE06, without phonons or spin–orbit coupling, but for the values that name the coupling", "program": "dft", "known_error": "In our tests on 80 compounds of Cu or Ag, HSE06 missed the measured gap by 0.35 eV on average, and was usually too narrow."}, "notes": ["The change that spin–orbit coupling makes to the gap is from HSE06 made self-consistent with it.", "Coordinates of k are in the reciprocal axes of the conventional cell.", "The remaining notes are on the crystal's structure and ground state.", "Nearly all the compounds of Fr from which the hull is built are copies of like elements' compounds, so a missing competing phase is likelier than usual."], "structure": {"cell": {"a": 6.543, "c": 30.42}, "sites": [["Fr", "3a", 0, 0, 0], ["Fr", "6c", 0, 0, 0.1374], ["Fr", "6c", 0, 0, 0.2828], ["Ag", "3b", 0, 0, 0.5], ["Sb", "6c", 0, 0, 0.4121]], "relaxed_in": "r²SCAN+rVV10", "starting_structure": "a guess, made by putting other elements into another crystal's structure, with its cell estimated from like compounds, by learned potentials and a fit to DFT's volumes"}, "values": {"band_gap_eV": 0.83, "gap_type": "indirect", "valence_top_at": "zone-boundary point k = (0.5, 0, 0.5)", "conduction_bottom_at": "Γ", "least_direct_gap_eV": 1.37, "least_direct_gap_at": "Γ", "band_gap_with_spin_orbit_eV": 0.82, "least_direct_gap_with_spin_orbit_eV": 1.19}, "ground_state": {"method": "r²SCAN+rVV10", "program": "dft", "energy_above_hull_meV_per_atom": 0, "band_gap_eV": 0.71, "band_gap_with_spin_orbit_eV": 0.72, "magnetic_order": "none"}, "run_times": {"this_property": ["HSE06 single point with band energies (8 atoms, 49 k-points, bands at 3 k-points): 15 s on 32 vCPUs (AMD EPYC).", "HSE06 single point with band energies (8 atoms, 16 k-points, bands at 1 k-point): 8 s on 16 vCPUs (AMD EPYC).", "HSE06+SOC single point with band energies (8 atoms, 16 k-points, bands at 1 k-point): 14 min on 32 vCPUs (AMD EPYC).", "Together these used 7.7 vCPU-hours."]}}